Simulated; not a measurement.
{"formula": "CrCm2O6", "space_group": "C2/c", "property": "magnetic ordering temperature, exchange couplings and magnons", "method": {"name": "r²SCAN fit to collinear orders' energies, with a classical Monte Carlo", "program": "The DFT code and UppASD 6.0.2", "known_error": "Our tests had too few crystals with such spins to give its error."}, "notes": ["The couplings are from the energies of collinear orders, with the relaxed crystal held. 13 runs were made, in cells of up to 36 atoms. The k-meshes have 18 to 36 points.", "The Curie–Weiss temperature is much rougher than an ordering temperature, and can have the wrong sign where couplings compete.", "With the same couplings, quantum spins S would have mean-field and Curie–Weiss temperatures (S + 1)/S times as large as these classical ones.", "The remaining notes are on the crystal's structure and ground state.", "Nearly all the compounds of Cm from which the hull is built are copies of like elements' compounds, so a missing competing phase is likelier than usual.", "The gap in r²SCAN is typically 20 to 30% too narrow, by our tests.", "With spin–orbit coupling a gap in r²SCAN is usually too narrow, so it needn't be nearer the real one than the gap without.", "r²SCAN can choose the wrong magnetic order, or give one to a crystal that really has none."], "caution": "Some of these results are doubtful; see the notes after them.", "structure": {"cell": {"a": 13.888, "b": 4.357, "c": 8.211, "beta": 107.64}, "sites": [["Cr", "4e", 0, 0.0398, 0.25], ["Cm", "8f", 0.1705, 0.4907, 0.0848], ["O", "8f", 0.0016, 0.2654, 0.4118], ["O", "8f", 0.1011, 0.174, 0.7995], ["O", "8f", 0.2418, 0.0244, 0.6209]], "relaxed_in": "r²SCAN", "starting_structure": "a guess, made by putting other elements into another crystal's structure, with its cell estimated from like compounds, by learned potentials and a fit to DFT's volumes"}, "values": {"neel_temperature_K": null}, "ground_state": {"method": "r²SCAN", "program": "dft", "energy_above_hull_meV_per_atom": 0, "magnetic_order": "antiferromagnetic"}, "notes_on_the_results": {"notes": ["Because of the f moments of Cm, none of the figures below is given as a value.", "They are fitted to E = −Σ J e·e over pairs of unit vectors, so a positive J favours parallel spins. There are 7 couplings, out to 5.9 Å, which take in those of longer bonds. The fit misses the energies by 0.01 meV per spin, where those energies span 21 meV per spin. The spins are Cm 7.0 μB, by the orders' net moments. Spin–orbit coupling is left out, and the functional describes the f moments of Cm badly, so what follows may be far from the truth.", "The chief couplings in meV, each with the first atom's number of such neighbours and how their spins lie: Cm–Cm −4.90 (1 at 3.62 Å, opposed), −5.47 (2 at 3.65 Å, opposed), −5.17 (1 at 3.71 Å, opposed), −0.73 (2 at 4.11 Å, parallel), −0.07 (2 at 4.36 Å, parallel), +0.34 (1 at 4.51 Å, parallel), −0.02 (2 at 5.93 Å, parallel).", "All of one atom's couplings add up to: Cm +19.7 meV. In such a sum each counts as positive where it favours this order. In the model, parallel spins lie 21 meV per spin above this order, with the structure held.", "In the model this order is stable against every small turn, so no spiral, canting or other order lies lower.", "In a classical Monte Carlo (UppASD) it orders at 40 K, against 76 K in mean field. The Curie–Weiss temperature is −86 K for these classical spins.", "Magnons, by UppASD's linear spin-wave theory without anisotropy: their band is 6.1 meV wide, and long waves travel at 2.0 km/s in the fastest direction and 0.76 in the slowest.", "The remaining notes are on the crystal's structure and ground state.", "The ground state's band edges weren't searched for again with spin–orbit coupling, so its gap with that may be too wide."]}, "run_times": {"this_property": ["r²SCAN single point, 10 runs (spin-polarised): from 33 s to 85 s (both of those: 36 atoms, 18 k-points) on 16 vCPUs (Intel Xeon), summing to 8.9 min.", "r²SCAN single point, 3 runs (18 atoms, 36 k-points, spin-polarised): 33 to 45 s each on 4 vCPUs (AMD EPYC), summing to 2.0 min.", "UppASD, classical Heisenberg Monte Carlo temperature scan with the model's ground state and spin waves (8 spins and 44 couplings per cell, supercells of some thousands of spins): 21 s on 16 vCPUs (Intel Xeon).", "Together these used 2.6 vCPU-hours."]}}